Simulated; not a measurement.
{"formula": "Y2MgHfO6", "space_group": "P2_1/c", "property": "Bader charges", "method": {"name": "r²SCAN, with Bader's analysis of the density", "program": "our DFT code", "known_error": "In our tests on over 100 crystals, our DFT code's and VASP's mean charges of an element differed by 0.01 e in the median, and by about 0.3 e at most, in perchlorates, where our DFT code's match a calculation with all the electrons."}, "notes": ["A Bader charge is not an oxidation state: in a salt it's usually smaller, and in an alloy it also counts how the atoms share the space.", "Our own script averages the atoms' charges, and gives any maximum of the density on a bond between two like atoms of a non-metal or metalloid to those atoms.", "The values leave out spin–orbit coupling.", "The remaining notes are on the crystal's structure and ground state.", "The gap in r²SCAN is typically 20 to 30% too narrow, by our tests."], "structure": {"cell": {"a": 5.397, "b": 5.677, "c": 9.487, "beta": 123.67}, "sites": [["Y", "4e", 0.225, 0.0629, 0.7466], ["Mg", "2a", 0, 0, 0], ["Hf", "2d", 0.5, 0, 0.5], ["O", "4e", 0.1295, 0.1941, 0.4373], ["O", "4e", 0.2372, 0.6985, 0.4295], ["O", "4e", 0.3808, 0.0547, 0.2526]], "relaxed_in": "r²SCAN", "starting_structure": "a guess, made by putting other elements into a known structure and scaling its cell"}, "values": {"mean_charges_e": {"Y": 2.22, "Mg": 1.76, "Hf": 2.64, "O": -1.47}, "mean_basin_volumes_Å3": {"Y": 12.4, "Mg": 4.6, "Hf": 9.6, "O": 13.7}}, "ground_state": {"method": "r²SCAN", "program": "our DFT code", "energy_above_hull_meV_per_atom": 37, "magnetic_order": "none"}, "run_times": {"this_property": ["Our DFT code, r²SCAN single point with Bader charges (20 atoms, 160 k-points): 13 s on 16 vCPUs (AMD EPYC)."]}}